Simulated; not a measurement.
{"formula": "BaAuSF", "space_group": "Cmme", "property": "effective masses", "method": {"name": "r²SCAN without spin–orbit coupling or phonons, as the bare bands' conductivity masses, averaged over each edge's carriers at 300 K", "program": "The DFT code and BoltzTraP2 26.3.1", "known_error": "In our tests against HSE06 with spin–orbit coupling, r²SCAN's mean masses were 8% off for the electrons of 12 semiconductors and 13% off for the holes of nine, which were mostly too light."}, "notes": ["A carrier's mass is the harmonic mean over directions.", "The distance to the next band is the least at one k-point, among the states within 0.1 eV of the edge.", "Spin–orbit coupling on its heavy atoms can change the masses markedly.", "Values are capped at 50 mₑ. A heavier mass is only rough, and the interpolation's noise can make it far too light.", "Coordinates of k are in the reciprocal axes of the conventional cell.", "The remaining notes are on the crystal's structure and ground state.", "In our tests on compounds of Rh, Ir, Pd, Pt or Au with oxygen or a halogen, the gap in r²SCAN was typically 30 to 50% narrower than HSE06's, which may itself be too wide.", "With spin–orbit coupling a gap in r²SCAN is usually too narrow, so it needn't be nearer the real one than the gap without."], "structure": {"cell": {"a": 6.247, "b": 6.217, "c": 9.185}, "sites": [["Ba", "4g", 0, 0.25, 0.3389], ["Au", "4e", 0.25, 0.25, 0], ["S", "4g", 0, 0.25, 0.8078], ["F", "4b", 0.25, 0, 0.5]], "relaxed_in": "r²SCAN", "starting_structure": "a guess, made by putting other elements into another crystal's structure, and relaxing or resizing it with learned potentials"}, "values": {"electron_mass_mₑ": 0.56, "electron_masses_by_direction_mₑ": {"along a": 0.26, "along b": 1.1, "along c": 1.7}, "electron_density_of_states_mass_mₑ": 0.81, "effective_density_of_conduction_states_at_300_K_per_cm3": 1.8e+19, "conduction_bottom_at": "Γ", "distance_to_the_next_conduction_band_eV": 0.45, "hole_mass_mₑ": 0.44, "hole_masses_by_direction_mₑ": {"along b": 0.28, "along a": 0.31, "along c": "over 50"}, "hole_density_of_states_mass_mₑ": 1.0, "effective_density_of_valence_states_at_300_K_per_cm3": 2.6e+19, "valence_top_at": "zone-boundary point k = (0, 0, 0.5)", "distance_to_the_next_valence_band_eV": 0.53}, "ground_state": {"method": "r²SCAN", "program": "dft", "energy_above_hull_meV_per_atom": 0, "magnetic_order": "none"}, "notes_on_the_results": {"notes": ["Holes, whose edge lies at the zone-boundary point k = (0, 0, 0.5): 0.28 mₑ along b, 0.31 along a and 93 along c, with a harmonic mean of 0.44. Their density-of-states mass, with all bands and valleys, is 1.02 mₑ. At the edge's own wavevector, the next band lies 0.60 eV lower. Among the states within 0.1 eV of the edge, that vertical distance falls to about 0.53 eV."]}, "run_times": {"this_property": ["r²SCAN single point with band energies (8 atoms, 48 k-points, bands at 62 k-points): 7 s on 4 vCPUs (AMD EPYC).", "r²SCAN single point with band energies, 5 runs (8 atoms, 48 k-points): from 7 s (bands at 248 k-points) to 10 s (bands at 247 k-points) on 16 vCPUs (AMD EPYC), summing to 42 s.", "BoltzTraP2, band interpolation and Boltzmann transport (8 atoms, 3 bands, 707 irreducible k-points): 22 s on 4 vCPUs (Intel Xeon).", "Together these used 13 vCPU-minutes."]}}